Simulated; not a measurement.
{"film": "amorphous InGaZnO₄ of low density (5.24 g/cm³)", "defect": "an added N₂ molecule", "series": "N₂ molecules in amorphous InGaZnO₄ of low density (5.24 g/cm³), from site to site", "method": "Plane-wave PAW DFT in our DFT code, at the one k-point (¼, ¼, ¼) and at the film's own fixed lattice. r²SCAN found the structures, with the middle of a smooth cutoff at 330 eV in the searches and then at 540 eV. HSE06, DD-PBE0 and HISS are single points at those structures, at 510 eV. DD-PBE0 has 1/ε∞ = 0.307 of exact exchange, by the film's calculated ε∞, and HISS is a double range-separated hybrid. An even number of electrons was relaxed without spin, and then tested for a lower magnetic state in r²SCAN, but not in the hybrids. \"HSE06, relaxed\" is no single point, but has each structure converged again in HSE06. At each charge DFT relaxed starting structures about the site. Where a first round of those gave a form of the wanted sort, with an even number of electrons, a learned potential proposed more. The lowest form of that sort was taken, which needn't be the lowest in the cell. Where hops were searched, it then settled, step by step, into any lower minimum that it reaches with its charge kept, either over less than 0.2 eV or, if that minimum is no hop away, by a way no higher than its lowest hop. The film wasn't annealed about it. Only whole, neutral N₂ was searched. The first starts lay within about 3.5 Å of the chosen O, and were followed wherever they relaxed to. No dispersion correction was added, which would lower a molecule's energy in the film. Its turning and rattling are treated as harmonic vibrations, which is crude in a wide void. A hop moves the defect by over 1.5 Å, or changes which anions are bonded to each other. It keeps its charge all the way, and in r²SCAN has a barrier back of at least 0.15 eV. Ways on which the charge leaves for a band weren't aimed at, and don't count. A hop may only cross the void that it's in, and leaving that can take several times as much, so the lowest doesn't show how mobile it is. It starts beside its cell's widest void, so the barriers to leaving that are probably higher than those between narrower places. A hop's barrier is r²SCAN's highest saddle over the start, with no zero-point energy or correction for images. Where it has several, those within 0.1 eV of that one were tested too, and some lower ones, as where its prefactor is large. Its rate adds the waiting time over any of them that lengthens the wait by a quarter or more in some method. An untested one may still be the slowest. A rate is along that one way, and counts no time in any minimum but the start. A hop's end may fall further. A single hop may be undone, so these aren't the activation energies of diffusion. Climbing-image nudged elastic bands (NEBs) ran towards the likeliest neighbouring minima. A saddle was sought at each hump, and any that converged was relaxed down both sides, until saddles, or NEBs with no hump, joined the two ends, or a few rounds had run. The lowest hops found are given, with each sort of end in turn. Rates are from harmonic transition-state theory with quantum modes and no thermal expansion, times Skodje and Truhlar's tunnelling factor for a parabolic barrier. A prefactor is one saddle's rate divided by exp(−barrier/kT), so it includes the zero-point energy, which the barrier leaves out. Every method's rate has r²SCAN's prefactor, in which any other mode within 15 cm⁻¹ of zero counts as 15. The modes are the whole cell's, at the lower cutoff. Structures and charges are r²SCAN's. A way that was still unjoined after a few rounds of NEBs was dropped, unless those put it under every joined hop, in which case more were run. In, Ga and Zn count as bonded to O, F or N within 2.65, 2.35 and 2.5 Å, and to Cl within 0.35 more. Two anions are bonded within 2.1 Å, or 2.3 with Cl. A metal's count of O leaves out an added O₂. Its bond to O is broken or made if it passes that length by 0.15 Å on both sides.", "film's_making": "The film is modelled by 8 cubic, periodic and stoichiometric cells of 168 atoms, with no surface and no hydrogen of their own. A learned potential cooled each from a melt, at 10 K/ps from 1,900 to 700 K, in a swollen box that it then released, which left it less dense, with wider voids. r²SCAN relaxed the cells to zero pressure, though a cube keeps a shear stress of about 1 GPa, and aged them: it put a vacancy (neutral, and +2) or a proton at each O, or a hydride beside each metal atom, relaxed, undid that and relaxed again, and kept any form that was over 0.04 eV lower with no O–O or metal–metal bond. A wider search can still find lower ones. A sputtered or ALD film isn't made so, and its structure may differ.", "known_errors": "At 14 sites of seven such defects in two compositions, r²SCAN's search was repeated with about twice the starts and paths. Two, of F and Cl in an O's place, found lower starts and hadn't ended. Of the others' 14 lowest barriers, eight stayed within 0.05 eV, and six fell, by 3 to 23%, so a lower hop is often missed. Converged again in cells four times as large, in r²SCAN at the lower cutoff, 13 barriers moved by 0.06 eV (root mean square; 4% of their mean), and one of them by about 20%. Another, which moves 26 atoms, didn't converge there. At the same structures, 94 r²SCAN barriers, none of them O₂'s, differed in VASP by 0.05 eV (root mean square; 4% of their mean), and the oxide ion's by 9%. Against the RPA at the same structures, 131 barriers of F, Cl, N₂ and the oxide ion differed by 8% in r²SCAN, 4% in HSE06, 5% in DD-PBE0 and 14% in HISS (root mean squares, over their mean of 1.3 eV). These defects' prefactors weren't tested, and nor was the harmonic approximation.", "lab_check": "We know of no measured barrier or rate that is surely this defect's, so these values are unchecked.", "cell": {"atoms": "In24 Ga24 Zn24 O96", "side_Å": 13.43, "film's_density_g/cm³": 5.24}, "site": "cell 7, site 167, an O that was chosen beside its cell's widest void", "charges": [{"charge": "0", "start": {"it_is": "an N₂ molecule", "bonds": ["N–N at 1.093 Å"], "its_anions": [{"atom": "N", "its_metals_(and_how_many_O_each_has)": "none", "Bader_charge_e": -0.01}, {"atom": "N", "its_metals_(and_how_many_O_each_has)": "none", "Bader_charge_e": -0.01}]}, "search": "12 relaxations at neighbouring places, 0 NEBs and 0 saddles, some of which may be the same", "hops": "No neighbouring minimum that could be a hop's end was found, so no path was tried."}], "note_on_the_runs": "A run of rough relaxations has up to four, with the time of all and the steps of the longest.", "run_times": ["rough r²SCAN relaxations of a search, in our DFT code, 3 runs (170 atoms): 1,285 to 3,104 s each on 4 vCPUs (Intel Xeon)."]}